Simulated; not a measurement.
{"formula": "Sr2Cu3P4", "space_group": "Ibam", "property": "plasma frequency and Fermi velocity", "method": {"name": "r²SCAN", "program": "The DFT code and BoltzTraP2 26.3.1", "known_error": "In our tests on 28 metals, its plasma frequencies missed the measured ones by 13% in the median and were mostly too high, most of all in the magnets Fe and FeSn, at 1.7 and 2.6 times the measured."}, "notes": ["BoltzTraP2 interpolated the bands from 749 irreducible k-points. The sums over the Fermi surface are at 300 K, without spin–orbit coupling. The plasma frequency is Drude's, unscreened. All electrons are taken to have one mean free path λ, which isn't calculated. Correlations that make electrons heavier are left out."], "values": {"plasma_frequency_eV": 3.33, "rms_fermi_velocity_1e5_m_per_s": 5.86, "resistivity_times_mean_free_path_1e-16_ohm_m2": 26.9, "lowest_plasma_frequency_eV": 2.81, "highest_plasma_frequency_eV": 3.74, "resistivity_times_mean_free_path_along_best_axis_1e-16_ohm_m2": 22.9, "resistivity_times_mean_free_path_along_worst_axis_1e-16_ohm_m2": 34.0}, "structure": {"cell": {"a": 9.312, "b": 11.857, "c": 5.962}, "sites": [["Sr", "8j", 0.2086, 0.388, 0], ["Cu", "4a", 0, 0, 0.25], ["Cu", "8g", 0, 0.2263, 0.25], ["P", "8j", 0.1293, 0.6501, 0], ["P", "8j", 0.1346, 0.1204, 0]], "relaxed_in": "r²SCAN", "starting_structure": "a guess, made by putting other elements into another crystal's structure, and relaxing or resizing it with learned potentials"}, "ground_state": {"method": "r²SCAN", "program": "dft", "energy_above_hull_meV_per_atom": 0, "magnetic_order": "none"}, "notes_on_the_results": {"notes": ["The plasma frequency is 3.74 eV along a, 3.38 along c and 2.81 along b, with a root mean square of 3.33. On their own k-mesh, these sums have 0.23 states per eV and atom at the Fermi level.", "The resistivity times λ is 22.9 × 10⁻¹⁶ Ω m² along a, 26.0 along c and 34.0 along b, with a harmonic mean of 26.9."]}, "run_times": {"this_property": ["r²SCAN single point with band energies, 7 runs (18 atoms, 160 k-points): from 16 s (bands at 54 k-points) to 50 s (bands at 320 k-points) on 16 vCPUs (AMD EPYC), summing to 4.3 min.", "BoltzTraP2, band interpolation and Boltzmann transport, 4 runs (18 atoms, 3 bands): from 4 s (54 irreducible k-points) to 5 s (749 irreducible k-points) on 4 vCPUs (AMD EPYC), summing to 18 s.", "Together these used 70 vCPU-minutes."]}}